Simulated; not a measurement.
{"formula": "CaAu2F8", "space_group": "Pnnm", "property": "orbital make-up of the electronic states", "method": {"name": "r²SCAN, with Löwdin's projections of the states", "program": "our DFT code", "known_error": "In our tests on 61 crystals, our DFT code and VASP agreed within 0.05 eV on a centre and 1 point on a share nine times in ten, but another choice of orbitals often changes a share by 10 to 60% of itself, and typically moves a centre by 0.1 eV, or by 0.3 for an early metal's d and 0.7 for a metal's p."}, "notes": ["Our DFT code projects the states on free atoms' orbitals, made orthogonal by Löwdin's method, and our own script averages over energy, so counts and shares are approximate.", "A shell's centre is the mean energy of the middle 80% of its filled states, over all its element's atoms, and its marks are the means around their 10% and 90% points. Its count includes its share of the bonds, so a formally empty shell has one too.", "What a shell has below the lowest energy that is counted, as in the 2s bands of N, O and F, is left out, so its count can be short.", "Energies are from the valence-band top, and states are counted down to −12 eV. A shell may have gaps between its marks, so its centre is a mean and needn't be a level. Weight in a distant band can pull a mark far out, and the centre too.", "The shares of the highest filled and the lowest empty state are means over any states that are degenerate with them. Those within 0.3 eV can differ, since a flatter band nearby can outweigh that state.", "The rest of the states lies in shells that aren't named, such as most elements' outer s, or in no orbital, as between the atoms. Most metals' empty p shells aren't projected on, so their neighbours' counts and shares take in part of that weight.", "The empty d shell of Ca is projected on for the shares, and not for the counts.", "The d shell of Ca is wide enough to take in part of the neighbours' states, so its weight in the filled states can be too high.", "These states are calculated without spin–orbit coupling, which would split Au 5d.", "The remaining notes are on the crystal's structure and ground state.", "In our tests on compounds of Rh, Ir, Pd, Pt or Au with oxygen or a halogen, the gap in r²SCAN was typically 30 to 50% narrower than HSE06's, which may itself be too wide.", "With spin–orbit coupling a gap in r²SCAN is usually too narrow, so it needn't be nearer the real one than the gap without."], "caution": "The crystal's structure or ground state is in some doubt; see the notes after the results.", "values": {"filled_shells": {"Au 5d": {"electrons_per_atom": 8.6, "centre_eV": -2.47, "lower_mark_eV": -5.6, "upper_mark_eV": -0.1}, "F 2p": {"electrons_per_atom": 5.6, "centre_eV": -2.6, "lower_mark_eV": -5.2, "upper_mark_eV": -0.4}}, "shares_within_0.3_eV_of_the_valence_band_top_percent": {"F 2p": 53, "Au 5d": 45, "the rest": 1}, "shares_within_0.3_eV_of_the_conduction_band_bottom_percent": {"Au 5d": 50, "F 2p": 45, "Ca 3d": 1, "the rest": 4}, "shares_of_the_highest_filled_state_percent": {"F 2p": 56, "Au 5d": 42, "the rest": 1}, "shares_of_the_lowest_empty_state_percent": {"Au 5d": 51, "F 2p": 42, "Ca 3d": 2, "the rest": 5}}, "structure": {"cell": {"a": 5.538, "b": 10.962, "c": 5.667}, "sites": [["Ca", "2a", 0, 0, 0], ["Au", "4g", 0.1868, 0.3073, 0], ["F", "8h", 0.1559, 0.1776, 0.2281], ["F", "8h", 0.2146, 0.432, 0.2394]], "relaxed_in": "r²SCAN", "starting_structure": "a guess, made by putting other elements into another crystal's structure, and relaxing or resizing it with learned potentials"}, "ground_state": {"method": "r²SCAN", "program": "our DFT code", "energy_above_hull_meV_per_atom": 28, "magnetic_order": "none"}, "notes_on_the_results": {"notes": ["The remaining notes are on the crystal's structure and ground state.", "The crystal's relaxation began in space group P2_1/c with 22 atoms in the primitive cell, and ended within 0.03 Å of the higher symmetry of space group Pnnm.", "The crystal lies 28 meV per atom above another structure of this formula, one built by analogy with a form of CdAu₂F₈, in space group P4/mcc."]}, "run_times": {"this_property": ["Our DFT code, r²SCAN single point with density of states, 2 runs (22 atoms, 75 k-points, 500-point k-mesh for the density of states): 34 to 39 s each on 16 vCPUs (AMD EPYC).", "Of these, the runs added for the analysis of the shells (methods run: r²SCAN) used 10 vCPU-minutes.", "Of these, the runs added for the analysis of the band edges (methods run: r²SCAN) used 9.1 vCPU-minutes.", "A calculation may also rest on runs that weren't added for it."]}}